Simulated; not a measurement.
{"formula": "BaAl4O7", "space_group": "C2/c", "property": "effective masses", "method": {"name": "r²SCAN without spin–orbit coupling or phonons, as the bare bands' conductivity masses, averaged over each edge's carriers at 300 K", "program": "The DFT code and BoltzTraP2 26.3.1", "known_error": "In our tests against HSE06 with spin–orbit coupling, r²SCAN's mean masses were 8% off for the electrons of 12 semiconductors and 13% off for the holes of nine, which were mostly too light."}, "notes": ["A carrier's mass is the harmonic mean over directions.", "The distance to the next band is the least at one k-point, among the states within 0.1 eV of the edge.", "Values are capped at 50 mₑ. A heavier mass is only rough, and the interpolation's noise can make it far too light.", "Coordinates of k are in the reciprocal axes of the conventional cell.", "The remaining notes are on the crystal's structure and ground state.", "The gap in r²SCAN is typically 20 to 30% too narrow, by our tests."], "structure": {"cell": {"a": 13.2, "b": 9.247, "c": 5.613, "beta": 104.46}, "sites": [["Ba", "4e", 0, 0.1977, 0.25], ["Al", "8f", 0.1239, 0.4351, 0.7849], ["Al", "8f", 0.1736, 0.085, 0.7943], ["O", "4e", 0, 0.4934, 0.25], ["O", "8f", 0.1246, 0.0287, 0.0413], ["O", "8f", 0.1336, 0.2582, 0.6977], ["O", "8f", 0.1878, 0.4488, 0.1092]], "relaxed_in": "r²SCAN", "starting_structure": "a guess, made by putting other elements into another crystal's structure, and relaxing or resizing it with learned potentials"}, "values": {"electron_mass_mₑ": 0.44, "electron_masses_by_direction_mₑ": {"at 26° from a": 0.42, "at 26° from the normal to the ab plane": 0.45, "along b": 0.46}, "electron_density_of_states_mass_mₑ": 0.44, "effective_density_of_conduction_states_at_300_K_per_cm3": 7.2e+18, "conduction_bottom_at": "Γ", "distance_to_the_next_conduction_band_eV": 1.88, "hole_mass_mₑ": 1.9, "hole_masses_by_direction_mₑ": {"along c": 0.64, "along b": "over 50", "normal to the bc plane": "over 50"}, "hole_density_of_states_mass_mₑ": 8.0, "effective_density_of_valence_states_at_300_K_per_cm3": 5.7e+20, "valence_top_at": "zone-boundary point k = (1, 0, 0)", "distance_to_the_next_valence_band_eV": 0.71}, "ground_state": {"method": "r²SCAN", "program": "dft", "energy_above_hull_meV_per_atom": 16, "magnetic_order": "none"}, "notes_on_the_results": {"notes": ["The valence band comes within 0.02 eV of its top at Γ too.", "Holes, whose edge lies at the zone-boundary point k = (1, 0, 0): 0.64 mₑ along c, 2800 along b and 3500 normal to the bc plane, with a harmonic mean of 1.93. Their band comes within 0.02 eV of that edge at Γ, where the gap counts as direct. Their density-of-states mass, with all bands and valleys, is 7.98 mₑ. At the edge's own wavevector, the next band lies 0.81 eV lower. Among the states within 0.1 eV of the edge, that vertical distance falls to about 0.71 eV."]}, "run_times": {"this_property": ["r²SCAN single point with band energies, 6 runs (24 atoms, 32 k-points): from 8 s (bands at 60 k-points) to 30 s (bands at 320 k-points) on 16 vCPUs (AMD EPYC), summing to 1.7 min.", "BoltzTraP2, band interpolation and Boltzmann transport (24 atoms, 2 bands, 528 irreducible k-points): 17 s on 4 vCPUs (AMD EPYC).", "Together these used 28 vCPU-minutes."]}}